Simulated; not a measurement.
{"title": "Ordered monolayers of R–PO(OH)₂ (R = butyl) on bare Mo(110)", "method": "Plane-wave PAW DFT in VASP 6.6.1, at 0 K with no vibrations. rev-vdW-DF2 relaxed the structures, and r²SCAN+rVV10, optB88-vdW and BEEF-vdW are single points on those. The three vdW-DFs use VASP's recommended PAW datasets at 500 eV, and r²SCAN+rVV10 harder ones at 600 eV. The single points have real-space projectors, a dipole correction and on a metal a finer mesh of k-points than the relaxations. Smearing is Gaussian, of 0.15 eV on a metal and otherwise 0.03, and energies are extrapolated to none. At each density, rigid molecules with extended chains were packed from random starts, the learned potential PET-MAD-S with D3 relaxed and varied the best of those, and DFT relaxed the lowest few. The free molecule is the lowest of up to four conformers, with its chain extended. A second search on the potential began from the lowest arrangements of the heads and their protons that it had found with ethyl tails.", "known_errors": "This kind of calculation missed our marks against measured monolayers, each of which was compared at its measured density, or else at the one with the lowest energy per molecule. For 33 layers the change of work function was off by 0.5 to 0.6 eV (69 to 87%, by the functional), mostly too negative, which is about as poor as guessing one value. Only 8 of those were measured from a clean face, and there rev-vdW-DF2 was off by 0.4 eV (56%). The tilts of 22 were off by 23° (109%), mostly too large. The thicknesses of 13 were off by 18%, and the densities of 18 by 19%, both mostly too small. The energies are unchecked. A second, harder search of 55 random layers found a packing over 0.1 eV lower for 3 of them, by up to 0.3 eV (16%). It moved their changes of work function, which depend strongly on the packing, by about 0.14 eV (12%) on average, and by up to 1.6 eV. Finer k-points moved 16 layers' energies by at most 0.02 eV (0.3% on average). The layer is a perfect crystal with at most three molecules in its cell, on a flat face. So small a cell can space the heads unevenly, which overstates a layer's crowding. A real layer has disordered chains, domains and pinholes, and may rebuild the face, as thiolates do on Cu, Ag and Au by binding adatoms. The search started from the stated form of the head, with acidic protons free to move, so another form may be lower. No barrier to forming the layer, or to its falling apart, was calculated. The energies leave out the entropy that a gas loses on binding, and any solvent, so they don't by themselves say which density forms. ", "face": {"name": "bare Mo(110)", "made": "The slab was cut from the bulk crystal, with 4 atomic layers. The lowest 2 are held at the bulk's places. It keeps the lattice constants of r²SCAN+rVV10, and was relaxed again in each layer's own cell."}, "molecule": {"formula": "C₄H₁₁O₃P", "smiles": "OP(=O)(O)CCCC", "R": "butyl"}, "equation": "R–PO(OH)₂ → RPO₃H* + ½ H₂", "notation": "* marks what is on the face, and a negative energy is downhill from the clean face and the gas. A tilt is from the face's normal, and the thickness runs from the clean face's highest atom to each molecule's highest, both other than H, and is averaged over the cell's molecules. The change of work function is that of the vacuum level over the face, against that under the slab.", "layers": [{"molecules_per_nm²": 4.77, "area_per_molecule_Å²": 21.0, "molecules_in_the_cell": 1, "k_points": "9×10", "energy_of_the_equation_per_molecule_eV": {"rev-vdW-DF2": -3.1, "r²SCAN+rVV10": -3.34, "optB88-vdW": -3.33, "BEEF-vdW": -2.49}, "energy_per_area_in_rev-vdW-DF2_eV_per_nm²": -14.8, "change_of_work_function_eV": {"rev-vdW-DF2": -2.77, "r²SCAN+rVV10": -2.84, "optB88-vdW": -2.73, "BEEF-vdW": -2.59}, "work_function_of_the_clean_slab_eV": {"rev-vdW-DF2": 4.83, "r²SCAN+rVV10": 4.76, "optB88-vdW": 4.84, "BEEF-vdW": 4.79}, "tilt_of_each_tail_degrees": [41], "thickness_Å": 7.3, "gauche_bonds_within_the_cell's_tails": 0, "each_molecule's_bonds_to_the_face_Å": ["O–Mo 2.19, O–Mo 2.21, O–Mo 2.39"], "packings_relaxed_with_the_potential": 236, "DFT's_other_packings_above_it_eV_per_molecule": [0.08, 0.15]}, {"molecules_per_nm²": 4.09, "area_per_molecule_Å²": 24.5, "molecules_in_the_cell": 2, "k_points": "4×9", "energy_of_the_equation_per_molecule_eV": {"rev-vdW-DF2": -2.98, "r²SCAN+rVV10": -3.2, "optB88-vdW": -3.2, "BEEF-vdW": -2.44}, "energy_per_area_in_rev-vdW-DF2_eV_per_nm²": -12.2, "change_of_work_function_eV": {"rev-vdW-DF2": -2.62, "r²SCAN+rVV10": -2.7, "optB88-vdW": -2.58, "BEEF-vdW": -2.44}, "work_function_of_the_clean_slab_eV": {"rev-vdW-DF2": 4.84, "r²SCAN+rVV10": 4.77, "optB88-vdW": 4.85, "BEEF-vdW": 4.8}, "tilt_of_each_tail_degrees": [51, 41], "thickness_Å": 7.1, "gauche_bonds_within_the_cell's_tails": 0, "each_molecule's_bonds_to_the_face_Å": ["O–Mo 2.16, O–Mo 2.20, O–Mo 2.48", "O–Mo 2.18, O–Mo 2.23, O–Mo 2.41"], "packings_relaxed_with_the_potential": 238, "DFT's_other_packings_above_it_eV_per_molecule": [0.02, 0.06, 0.07, 0.09]}, {"molecules_per_nm²": 3.58, "area_per_molecule_Å²": 28.0, "molecules_in_the_cell": 1, "k_points": "8×8", "energy_of_the_equation_per_molecule_eV": {"rev-vdW-DF2": -2.96, "r²SCAN+rVV10": -3.15, "optB88-vdW": -3.19, "BEEF-vdW": -2.52}, "energy_per_area_in_rev-vdW-DF2_eV_per_nm²": -10.6, "change_of_work_function_eV": {"rev-vdW-DF2": -1.81, "r²SCAN+rVV10": -1.92, "optB88-vdW": -1.8, "BEEF-vdW": -1.69}, "work_function_of_the_clean_slab_eV": {"rev-vdW-DF2": 4.86, "r²SCAN+rVV10": 4.76, "optB88-vdW": 4.85, "BEEF-vdW": 4.79}, "tilt_of_each_tail_degrees": [48], "thickness_Å": 6.8, "gauche_bonds_within_the_cell's_tails": 0, "each_molecule's_bonds_to_the_face_Å": ["O–Mo 2.18, O–Mo 2.26, O–Mo 2.27"], "packings_relaxed_with_the_potential": 237, "DFT's_other_packings_above_it_eV_per_molecule": [0.07, 0.13, 0.16]}], "between_the_densities": {"molecules_per_nm²_with_the_lowest_energy_per_molecule": {"rev-vdW-DF2": 4.77, "r²SCAN+rVV10": 4.77, "optB88-vdW": 4.77, "BEEF-vdW": 3.58}, "one_density_is_within_0.05_eV_of_the_lowest_in_every_method": true, "energy_of_each_added_molecule_eV": {"from 3.58 to 4.09 per nm²": {"rev-vdW-DF2": -3.1, "r²SCAN+rVV10": -3.6, "optB88-vdW": -3.3, "BEEF-vdW": -1.9}, "from 4.09 to 4.77 per nm²": {"rev-vdW-DF2": -3.8, "r²SCAN+rVV10": -4.2, "optB88-vdW": -4.1, "BEEF-vdW": -2.8}}, "note": "An added molecule's energy is a small difference between two layers, which magnifies their errors several times."}, "structure_of_one_layer": {"molecules_per_nm²": 4.77, "cell_Å": [[0.908, 5.134, 0.0], [-3.63, 2.567, 0.0], [0.0, 0.0, 36.0]], "atoms_Å": ["Mo -2.72 3.85 1.00 held", "Mo -1.82 5.13 3.22 held", "Mo -1.81 1.28 5.46", "Mo -0.92 2.57 7.65", "Mo 0.00 3.85 1.00 held", "Mo 0.00 0.00 3.22 held", "Mo -2.72 3.85 5.45", "Mo -1.81 5.13 7.60", "Mo -1.82 1.28 1.00 held", "Mo -0.91 2.57 3.22 held", "Mo -0.00 3.85 5.44", "Mo 0.00 -0.01 7.60", "O -0.14 -0.05 9.81", "P -1.15 0.97 10.34", "O -0.95 2.39 9.84", "O -2.60 0.33 9.96", "C -1.11 0.93 12.14", "C 0.16 1.53 12.75", "C 0.26 1.25 14.25", "C 1.50 1.85 14.90", "H -3.31 1.07 10.04", "H -1.22 -0.13 12.42", "H -2.01 1.45 12.52", "H 0.18 2.62 12.56", "H 1.05 1.13 12.23", "H 0.25 0.16 14.41", "H -0.65 1.64 14.75", "H 1.54 1.63 15.98", "H 2.42 1.46 14.44", "H 1.52 2.95 14.78"]}, "run_times": ["rev-vdW-DF2 relaxation of a molecule in VASP, with the learned potential PET-MAD-S choosing the steps, 4 runs (19 atoms): 325 to 1,616 s each on 32 vCPUs (AMD EPYC).", "single points of a molecule in VASP, in rev-vdW-DF2, optB88-vdW, BEEF-vdW (19 atoms): 177 s on 32 vCPUs (Intel Xeon).", "single points of a molecule in VASP, in r²SCAN+rVV10 (19 atoms): 283 s on 32 vCPUs (AMD EPYC).", "rev-vdW-DF2 relaxation of a molecule in VASP, with the learned potential PET-MAD-S choosing the steps (2 atoms): 160 s on 8 vCPUs (AMD EPYC).", "single points of a molecule in VASP, in rev-vdW-DF2, optB88-vdW, BEEF-vdW (2 atoms): 206 s on 8 vCPUs (AMD EPYC).", "single points of a molecule in VASP, in r²SCAN+rVV10 (2 atoms): 183 s on 8 vCPUs (AMD EPYC).", "search over packings with the learned potential PET-MAD-S and D3, 12 runs (24 to 34 atoms): 127 to 441 s each on 16 vCPUs (AMD EPYC, Intel Xeon).", "rev-vdW-DF2 relaxation in VASP, with the learned potential PET-MAD-S choosing the steps, 15 runs (12 to 34 atoms): 670 to 4,511 s each on 16 vCPUs (AMD EPYC, Intel Xeon).", "single points in VASP, in rev-vdW-DF2, optB88-vdW, BEEF-vdW, 8 runs (12 to 34 atoms): 1,812 to 5,323 s each on 16 vCPUs (AMD EPYC).", "single points in VASP, in r²SCAN+rVV10, 6 runs (12 to 64 atoms): 1,633 to 6,541 s each on 32 vCPUs (AMD EPYC, Intel Xeon).", "single points in VASP, in rev-vdW-DF2, with spin, 2 runs (30 to 34 atoms): 768 to 1,102 s each on 16 vCPUs (AMD EPYC).", "search over packings with the learned potential PET-MAD-S and D3, 6 runs (52 to 64 atoms): 404 to 815 s each on 32 vCPUs (AMD EPYC).", "rev-vdW-DF2 relaxation in VASP, with the learned potential PET-MAD-S choosing the steps, 5 runs (64 atoms): 1,251 to 4,288 s each on 32 vCPUs (AMD EPYC, Intel Xeon).", "single points in VASP, in rev-vdW-DF2, optB88-vdW, BEEF-vdW, 2 runs (64 atoms): 3,412 to 4,832 s each on 32 vCPUs (AMD EPYC, Intel Xeon).", "single points in VASP, in rev-vdW-DF2, with spin (64 atoms): 1,025 s on 32 vCPUs (AMD EPYC)."]}